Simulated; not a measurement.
{"material": "P6₃22 BaAl₂O₄(10-10) on Pnnm FeAs₂(010)", "family": "junctions of semiconductors and insulators", "design": {"substrate": "FeAs2", "film": "BaAl2O4", "fit": 1}, "method": "One abrupt interface between two stoichiometric slabs in vacuum, at 0 K, with the film strained to the substrate. Indices are on the axes of each space group's standard setting. Each crystal was relaxed beforehand in r²SCAN+rVV10 in VASP. The learned potential PET-MAD ranked its faces and endings, and with D3 chose the arrangement, and but for magnetic metals and some other magnets set the film's thinning and inner displacements and each slab's far face, which DFT holds as they are. r²SCAN+rVV10 in our DFT code (PAW, 480 eV, dipole correction) relaxed up to 6 Å on each side of the interface, and the same atoms of each slab alone, for up to three pairs of endings. The values are those of the pair with the highest work of separation less the cost of its two cuts, which is the potential's less what the bare slabs gain in DFT. Band edges are those of the unstrained bulk crystals in HSE06, plus any spin–orbit shift from r²SCAN in VASP, lined up by the atoms' potentials in each slab's middle, and followed to the interface along any field there.", "check_against_measurements": {"summary": "The valence offsets were compared with published measurements on 103 pairs, whatever face was measured, and the conduction offsets on 40, many of them derived from measured gaps. They were 0.91 and 0.93 eV off (root mean square). Half of the valence offsets were within 0.38 eV, but 19 missed by over 1 eV, and the worst by 3.9 eV. Sorted afterwards, those with a face that is said to be made neutral by a partly filled plane, or with a warning of a field, did no better than predicting no change, and those with a gap of over 6 eV were about 1.2 eV off. The work and the dipole are unchecked. About a fifth of the library was added after this comparison: most of its magnets, ordered alloys and semimetals, every crystal of over 24 atoms, and those with Pr, Nd or a noble gas.", "properties": {"valence offset": {"bar": "missed, with a mean error in a change of 0.92 eV, against a bar of 0.35 and 1.76 for predicting no change", "least_change_taken_as_resolved": "0.95 eV"}, "conduction offset": {"bar": "missed, with a mean error in a change of 0.70 eV, against a bar of 0.35 and 1.42 for predicting no change", "least_change_taken_as_resolved": "0.95 eV"}}}, "warnings": ["FeAs₂ is taken to have no magnetic order, and so has no spin here, whether or not r²SCAN would give it a moment.", "Nothing tests how far the two crystals would react in time, or whether this interface could be grown. Other faces, endings or oxygen contents can give very different values."], "caution": "Some of these results are doubtful; see the notes after them.", "substrate": {"formula": "FeAs2", "space_group": "Pnnm", "lattice_lengths_A": [5.241, 5.952, 2.864], "face": "(010)", "cells_in_the_ending": 1, "outer_planes_before_relaxing": "As, Fe at 0.8 Å, As at 1.6 Å, As at 3.0 Å", "on_the_relaxed_bare_face": "each element's outermost atom lies at a depth of 0.0 Å for As and 1.0 Å for Fe", "hse06_gap_eV": 1.32, "r2scan_rvv10_gap_without_spin_orbit_coupling_eV": 0.52, "spin_orbit_coupling_included": true, "bare_ionisation_energy_eV": 5.91, "bare_electron_affinity_eV": 4.59}, "film": {"formula": "BaAl2O4", "space_group": "P6_322", "lattice_lengths_A": [5.183, 5.183, 8.867], "face": "(10-10)", "cells_in_the_ending": 1, "outer_planes_before_relaxing": "Al₂O₃, Al₂O₃ at 1.5 Å, Ba₂O₂ at 3.0 Å", "on_the_relaxed_bare_face": "each element's outermost atom lies at a depth of 0.0 Å for O, 0.6 Å for Al and 3.4 Å for Ba", "note": "The lattice lengths are the unstrained crystal's, and the bare levels the strained film's.", "hse06_gap_eV": 5.63, "r2scan_rvv10_gap_without_spin_orbit_coupling_eV": 4.43, "spin_orbit_coupling_included": true, "bare_ionisation_energy_eV": 7.83, "bare_electron_affinity_eV": 2.2}, "fit": "1 cell of BaAl₂O₄(10-10) on 3 of FeAs₂(010), with [1-210] along [100], in 45.0 Å² and 142 atoms; the film is strained by +1.1% and −3.1% in the plane and +0.8% along its normal", "values": {"valence_offset_eV": -2.26, "conduction_offset_eV": 2.05, "work_of_separation_J_per_m2": 0.88, "shortest_distance_across_A": 1.91, "interface_dipole_eV": -0.34, "alignment": "straddling (type I), with the lower conduction edge in FeAs₂ and the higher valence edge in FeAs₂"}, "standard_errors": {}, "definitions": {"valence_offset_eV": "The film's valence edge less the substrate's.", "conduction_offset_eV": "The film's conduction edge less the substrate's.", "work_of_separation_J_per_m2": "The energy to part the interface into two relaxed slabs, with the film still strained.", "shortest_distance_across_A": "The shortest distance between an atom of the substrate and one of the film.", "interface_dipole_eV": "How far joining raises the film's levels against the substrate's, from where a common vacuum level puts them."}, "search": ["the learned potential PET-MAD, with D3's dispersion, relaxed 32 placings of 2 pairs of endings, and has a work of separation of 1.18 J/m² for this one", "FeAs₂ ends, before relaxing and in one cell of its face, in As, Fe at 0.8 Å, As at 1.6 Å, As at 3.0 Å", "BaAl₂O₄ ends, before relaxing and in one cell of its face, in Al₂O₃, Al₂O₃ at 1.5 Å, Ba₂O₂ at 3.0 Å", "BaAl₂O₄ is chiral, and the search may have laid it in either hand"], "other_endings": ["in the same DFT with BaAl₂O₄ ending in Ba₂O₂, Al₂O₃ at 1.5 Å, Al₂O₃ at 3.0 Å, which ranks 0.14 J/m² behind: valence offset −3.02 eV, conduction offset +1.29 eV, dipole −3.11 eV and work of separation 0.73 J/m², with a bare ionisation energy of 5.82 eV for BaAl₂O₄ and O–As nearest across (its joined cell's furthest atom, of O, moved 0.51 Å; less sure, for next to no gap in the joined cell)"], "bonding": "shortest distance across 1.91 Å (O–As, the film's atom first); contacts within 1.17 times their covalent radii and 0.7 Å of both atoms' shortest: O–As 2.2 per nm² at 1.91 Å, O–Fe 2.2 per nm² at 2.10 Å, Al–As 2.2 per nm² at 2.51 Å, Al–Fe 2.2 per nm² at 2.60 Å", "structure": {"cell_A": [[0.0, 5.241, 0.0], [-8.591, 0.0, 0.0], [0.0, 0.0, 60.48]], "symbols": "As Fe As As Fe As As Fe As As Fe As As Fe As As Fe As As Fe As As Fe As As Fe As As Fe As As Fe As As Fe As As Fe As As Fe As As Fe As As Fe As As Fe As As Fe As As Fe As As Fe As As Fe As As Fe As As Fe As As Fe As Ba Ba O O Al Al O O O O O Al Al O Ba Ba O O Al Al O O O O O Al Al O Ba Ba O O Al Al O O O O O Al Al O Ba Ba O O Al Al O O O O O Al Al O Ba Ba O O Al Al O O O O O Al Al O", "substrate_atoms": 72, "positions_from_the_learned_potential_A": [[-5.72, 4.29, 7.83], [-4.3, 2.69, 8.79], [-5.72, 0.96, 9.47], [-4.29, 3.56, 10.86], [-5.72, 0.0, 11.65], [-4.29, 1.67, 12.47], [-5.73, 4.31, 13.79], [-4.3, 2.62, 14.6], [-5.73, 0.94, 15.42], [-4.3, 3.56, 16.76], [-5.73, 0.0, 17.58], [-4.3, 1.69, 18.4], [-5.73, 4.31, 19.74], [-4.3, 2.62, 20.56], [-5.73, 0.94, 21.37], [-4.3, 3.56, 22.71], [-5.73, 0.0, 23.53], [-4.3, 1.69, 24.35], [-5.72, 4.29, 25.67], [-4.3, 2.62, 26.5], [-5.72, 0.93, 27.29], [-4.29, 3.56, 28.69], [-5.73, 0.01, 29.44], [-4.28, 1.67, 30.27], [-2.86, 4.29, 7.83], [-1.43, 2.69, 8.79], [-2.86, 0.96, 9.47], [-1.43, 3.56, 10.86], [-2.86, 0.0, 11.65], [-1.43, 1.67, 12.47], [-2.86, 4.31, 13.79], [-1.43, 2.62, 14.6], [-2.86, 0.94, 15.42], [-1.43, 3.56, 16.76], [-2.86, 0.0, 17.58], [-1.43, 1.69, 18.4], [-2.86, 4.31, 19.74], [-1.43, 2.62, 20.56], [-2.86, 0.94, 21.37], [-1.43, 3.56, 22.71], [-2.86, 0.0, 23.53], [-1.43, 1.69, 24.35], [-2.88, 4.3, 25.67], [-1.44, 2.63, 26.46], [-2.87, 0.92, 27.29], [-1.46, 3.61, 28.55], [-2.86, 0.06, 29.45], [-1.48, 1.77, 30.11], [-8.59, 4.29, 7.83], [-7.16, 2.69, 8.79], [-8.59, 0.96, 9.47], [-7.16, 3.56, 10.86], [-8.59, 0.0, 11.65], [-7.16, 1.67, 12.47], [0.0, 4.31, 13.79], [-7.16, 2.62, 14.6], [0.0, 0.94, 15.42], [-7.16, 3.56, 16.76], [0.0, 0.0, 17.58], [-7.16, 1.69, 18.4], [0.0, 4.31, 19.74], [-7.16, 2.62, 20.56], [0.0, 0.94, 21.37], [-7.16, 3.56, 22.71], [0.0, 0.0, 23.53], [-7.16, 1.69, 24.35], [-0.0, 4.3, 25.67], [-7.16, 2.62, 26.5], [-0.01, 0.93, 27.3], [-7.15, 3.64, 28.6], [-0.03, 0.03, 29.47], [-7.1, 1.65, 30.07], [-4.38, 3.81, 52.43], [-0.08, 3.8, 52.55], [-2.02, 0.19, 52.65], [-6.7, 2.21, 52.65], [-2.63, 1.06, 51.3], [-6.11, 1.32, 51.3], [-4.37, 1.18, 51.47], [-6.54, 4.86, 51.08], [-2.22, 2.77, 51.08], [-2.38, 0.17, 49.78], [-6.35, 2.22, 49.78], [-6.94, 3.86, 49.69], [-1.8, 3.76, 49.69], [-0.07, 3.81, 49.72], [-4.37, 1.19, 48.2], [-0.07, 1.19, 48.19], [-2.19, 3.01, 48.16], [-6.55, 4.62, 48.16], [-2.66, 3.81, 46.68], [-6.08, 3.81, 46.68], [-4.37, 3.81, 46.67], [-6.52, 2.12, 46.59], [-2.22, 0.26, 46.59], [-2.22, 2.89, 45.26], [-6.52, 4.74, 45.26], [-6.95, 1.19, 45.17], [-1.79, 1.19, 45.17], [-0.07, 1.19, 45.17], [-4.37, 3.81, 43.66], [-0.07, 3.81, 43.67], [-2.23, 0.42, 43.67], [-6.51, 1.96, 43.67], [-2.66, 1.19, 42.16], [-6.08, 1.19, 42.16], [-4.37, 1.19, 42.15], [-6.52, 4.74, 42.07], [-2.22, 2.88, 42.07], [-2.22, 0.26, 40.74], [-6.52, 2.12, 40.74], [-6.95, 3.81, 40.65], [-1.79, 3.81, 40.65], [-0.07, 3.81, 40.65], [-4.37, 1.19, 39.14], [-0.07, 1.19, 39.14], [-2.23, 3.04, 39.14], [-6.51, 4.58, 39.14], [-2.66, 3.81, 37.63], [-6.08, 3.81, 37.63], [-4.37, 3.81, 37.62], [-6.52, 2.12, 37.55], [-2.22, 0.26, 37.55], [-2.21, 2.87, 36.22], [-6.48, 4.77, 36.21], [-6.95, 1.21, 36.13], [-1.8, 1.17, 36.1], [-0.08, 1.14, 36.14], [-4.33, 3.88, 34.65], [-0.03, 3.82, 34.75], [-2.24, 0.33, 34.61], [-6.57, 2.06, 34.65], [-2.68, 1.1, 33.07], [-6.03, 1.38, 33.14], [-4.33, 1.56, 33.32], [-6.44, 4.93, 33.0], [-1.75, 2.61, 33.07], [-2.68, 5.03, 31.82], [-6.8, 2.38, 31.81], [-6.89, 4.2, 31.5], [-1.61, 3.67, 31.71], [-0.04, 4.37, 31.34]], "relaxed_positions_A": [[-5.72, 4.29, 7.83], [-4.3, 2.69, 8.79], [-5.72, 0.96, 9.47], [-4.29, 3.56, 10.86], [-5.72, 0.0, 11.65], [-4.29, 1.67, 12.47], [-5.73, 4.31, 13.79], [-4.3, 2.62, 14.6], [-5.73, 0.94, 15.42], [-4.3, 3.56, 16.76], [-5.73, 0.0, 17.58], [-4.3, 1.69, 18.4], [-5.73, 4.31, 19.74], [-4.3, 2.62, 20.56], [-5.73, 0.94, 21.37], [-4.3, 3.56, 22.71], [-5.73, 0.0, 23.53], [-4.3, 1.69, 24.35], [-5.73, 4.3, 25.68], [-4.3, 2.62, 26.51], [-5.72, 0.92, 27.32], [-4.3, 3.53, 28.73], [-5.76, -0.0, 29.47], [-4.27, 1.66, 30.37], [-2.86, 4.29, 7.83], [-1.43, 2.69, 8.79], [-2.86, 0.96, 9.47], [-1.43, 3.56, 10.86], [-2.86, 0.0, 11.65], [-1.43, 1.67, 12.47], [-2.86, 4.31, 13.79], [-1.43, 2.62, 14.6], [-2.86, 0.94, 15.42], [-1.43, 3.56, 16.76], [-2.86, 0.0, 17.58], [-1.43, 1.69, 18.4], [-2.86, 4.31, 19.74], [-1.43, 2.62, 20.56], [-2.86, 0.94, 21.37], [-1.43, 3.56, 22.71], [-2.86, 0.0, 23.53], [-1.43, 1.69, 24.35], [-2.88, 4.3, 25.68], [-1.44, 2.63, 26.48], [-2.88, 0.93, 27.31], [-1.44, 3.59, 28.58], [-2.87, 0.05, 29.45], [-1.47, 1.76, 30.17], [-8.59, 4.29, 7.83], [-7.16, 2.69, 8.79], [-8.59, 0.96, 9.47], [-7.16, 3.56, 10.86], [-8.59, 0.0, 11.65], [-7.16, 1.67, 12.47], [0.0, 4.31, 13.79], [-7.16, 2.62, 14.6], [0.0, 0.94, 15.42], [-7.16, 3.56, 16.76], [0.0, 0.0, 17.58], [-7.16, 1.69, 18.4], [0.0, 4.31, 19.74], [-7.16, 2.62, 20.56], [0.0, 0.94, 21.37], [-7.16, 3.56, 22.71], [0.0, 0.0, 23.53], [-7.16, 1.69, 24.35], [-0.0, 4.3, 25.68], [-7.16, 2.61, 26.52], [-0.02, 0.94, 27.31], [-7.14, 3.62, 28.64], [-0.03, 0.03, 29.49], [-7.09, 1.63, 30.13], [-4.35, 3.82, 52.53], [-0.06, 3.81, 52.64], [-2.0, 0.19, 52.74], [-6.68, 2.22, 52.74], [-2.6, 1.07, 51.39], [-6.09, 1.33, 51.39], [-4.35, 1.19, 51.56], [-6.51, 4.87, 51.17], [-2.19, 2.78, 51.17], [-2.36, 0.17, 49.87], [-6.33, 2.23, 49.87], [-6.92, 3.87, 49.78], [-1.78, 3.77, 49.78], [-0.05, 3.81, 49.82], [-4.35, 1.2, 48.29], [-0.05, 1.2, 48.28], [-2.17, 3.01, 48.25], [-6.53, 4.62, 48.25], [-2.63, 3.82, 46.77], [-6.06, 3.82, 46.77], [-4.35, 3.82, 46.76], [-6.5, 2.13, 46.69], [-2.2, 0.27, 46.69], [-2.2, 2.89, 45.35], [-6.5, 4.75, 45.35], [-6.93, 1.2, 45.27], [-1.76, 1.2, 45.27], [-0.05, 1.19, 45.27], [-4.35, 3.82, 43.76], [-0.05, 3.82, 43.76], [-2.2, 0.43, 43.76], [-6.49, 1.97, 43.76], [-2.63, 1.2, 42.25], [-6.06, 1.2, 42.25], [-4.35, 1.2, 42.24], [-6.5, 4.75, 42.16], [-2.2, 2.89, 42.16], [-2.2, 0.27, 40.83], [-6.5, 2.12, 40.83], [-6.93, 3.82, 40.74], [-1.76, 3.82, 40.74], [-0.05, 3.81, 40.74], [-4.35, 1.2, 39.23], [-0.05, 1.2, 39.24], [-2.2, 3.05, 39.24], [-6.49, 4.59, 39.24], [-2.63, 3.82, 37.73], [-6.06, 3.82, 37.73], [-4.35, 3.82, 37.72], [-6.5, 2.13, 37.64], [-2.2, 0.27, 37.64], [-2.2, 2.87, 36.31], [-6.46, 4.77, 36.31], [-6.94, 1.21, 36.22], [-1.78, 1.17, 36.19], [-0.06, 1.16, 36.24], [-4.31, 3.86, 34.73], [-0.01, 3.83, 34.85], [-2.22, 0.32, 34.72], [-6.56, 2.06, 34.73], [-2.66, 1.08, 33.19], [-6.02, 1.34, 33.24], [-4.32, 1.52, 33.44], [-6.46, 4.9, 33.12], [-1.73, 2.6, 33.17], [-2.62, 5.03, 31.93], [-6.78, 2.35, 31.87], [-6.84, 4.19, 31.58], [-1.56, 3.66, 31.81], [-0.0, 4.33, 31.37]], "largest_force_eV_per_A": 0.037}, "notes_on_the_results": {"warnings": ["The joined cell has next to no gap in r²SCAN, so the offsets depend on how the states there are filled."]}, "run_times": ["structure search with the learned potential PET-MAD and D3 (142 atoms): 304 s on 16 vCPUs (AMD EPYC).", "r²SCAN+rVV10 potentials and edges of a bulk crystal in our DFT code, 2 runs (6 to 14 atoms): 6 to 11 s each on 16 vCPUs (AMD EPYC).", "HSE06 band edges of a bulk crystal in our DFT code, 2 runs (6 to 14 atoms): 8 to 11 s each on 16 vCPUs (AMD EPYC).", "r²SCAN+rVV10 relaxation of a slab in our DFT code, 5 runs (70 to 142 atoms): 62 to 718 s each on 16 vCPUs (Intel Xeon).", "r²SCAN+rVV10 single point of a slab in our DFT code, 5 runs (70 to 142 atoms): 51 to 640 s each on 16 vCPUs (Intel Xeon)."]}